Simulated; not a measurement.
{"series": "Core-level shifts of the host's atoms around a guest on a site of O next to an interstitial H in quartz-type GeO₂", "what_changes": "the guest and the charge, and with them at times the shape or the kind of site", "about": "These values are gathered from the members' own records, and the series may have further members that aren't given here. A pair of members is compared in the methods that have both. The methods disagree on it if two put it in opposite orders, each by more than any stated margin, and it's otherwise too close to tell if one is within that margin. Signs are counted likewise. A percentage is null where the mean size is within the margin. Agreement between methods doesn't show that they're right.", "quantities": [{"quantity": "the Ge 2p shift of the defect's own Ge, or else of the one whose bonds it changes most, or if our count of bonds finds none, of the one within 5.5 Å that has the largest initial-state shift, against its own site in the perfect crystal (or, if it's on none, the mean of the sites), in eV", "methods_and_checks": ["Each is a ΔSCF shift in VASP, with a whole core hole, on r²SCAN's structure in a cell of 126 sites, and is positive for a higher binding energy. A small v is a vacancy. This method missed its lab check: r²SCAN's shifts of hosts' atoms were a mean 56% off those measured for the same bonds at surfaces, at interfaces and in films, mostly too large at charged defects and too small at neutral ones, and its shifts of guests were 89% off. That of Si–H in silicon had the wrong sign, and no metal's line was checked."], "members": [{"member": "F_O–H_i(0)", "note": "The Ge is on or near a site of its own, 1.5 Å from the nearest part of the defect, and has 1 H at 1.49 Å and 3 O at 1.76 to 1.79 Å. Another Ge's initial-state shift in r²SCAN is the other way, +0.25 eV against this one's -0.41.", "r²SCAN": -0.5, "HSE06": -0.54, "PBEsol": -0.49}, {"member": "N_O–H_i(0)", "note": "The Ge is on or near a site of its own, 1.8 Å from the nearest part of the defect, and has 3 O at 1.76 Å and 1 N at 1.81 Å.", "r²SCAN": -0.25, "HSE06": -0.27, "PBEsol": -0.23}], "agreement": {"margin": 0.1, "all methods": {"on_each_member's_sign": {"agree": 2, "disagree": 0}, "on_each_pair's_order": {"agree": 1, "disagree": 0}}, "HSE06 against r²SCAN": {"on_each_member's_sign": {"agree": 2, "disagree": 0}, "on_each_pair's_order": {"agree": 1, "disagree": 0}, "mean_difference": -0.03, "mean_absolute_difference_as_percent_of_the_mean_size": 8.0, "mean_absolute_difference_in_changes_between_members_as_percent_of_their_mean_size": 8.0}, "PBEsol against r²SCAN": {"on_each_member's_sign": {"agree": 2, "disagree": 0}, "on_each_pair's_order": {"agree": 1, "disagree": 0}, "mean_difference": 0.015, "mean_absolute_difference_as_percent_of_the_mean_size": 4.0, "mean_absolute_difference_in_changes_between_members_as_percent_of_their_mean_size": 4.0}}}, {"quantity": "the O 1s shift of any O that is bonded to H, or else of the defect's own O, or else of the one whose bonds it changes most, or if our count of bonds finds none, of the one within 5.5 Å that has the largest initial-state shift, against its own site in the perfect crystal (or, if it's on none, the mean of the sites), in eV", "methods_and_checks": ["Each is a ΔSCF shift in VASP, with a whole core hole, on r²SCAN's structure in a cell of 126 sites, and is positive for a higher binding energy. A small v is a vacancy. This method missed its lab check: r²SCAN's shifts of hosts' atoms were a mean 56% off those measured for the same bonds at surfaces, at interfaces and in films, mostly too large at charged defects and too small at neutral ones, and its shifts of guests were 89% off. That of Si–H in silicon had the wrong sign, and no metal's line was checked."], "members": [{"member": "F_O–H_i(0)", "note": "The O is on or near a site of its own, 2.6 Å from the nearest part of the defect, and has 2 Ge at 1.76 to 1.79 Å. It was chosen for its initial-state shift. Another O's initial-state shift in r²SCAN is the other way, +0.21 eV against this one's -0.25.", "r²SCAN": -0.35, "HSE06": -0.36, "PBEsol": -0.34}, {"member": "N_O–H_i(0)", "note": "The O is on or near a site of its own, 2.2 Å from the nearest part of the defect, and has 2 Ge at 1.76 to 1.77 Å. It was chosen for its initial-state shift. Another O's initial-state shift in r²SCAN is the other way, -0.17 eV against this one's +0.18.", "r²SCAN": 0.14, "HSE06": 0.14, "PBEsol": 0.14}], "agreement": {"margin": 0.1, "all methods": {"on_each_member's_sign": {"agree": 2, "disagree": 0}, "on_each_pair's_order": {"agree": 1, "disagree": 0}}, "HSE06 against r²SCAN": {"on_each_member's_sign": {"agree": 2, "disagree": 0}, "on_each_pair's_order": {"agree": 1, "disagree": 0}, "mean_difference": -0.005, "mean_absolute_difference_as_percent_of_the_mean_size": 2.0, "mean_absolute_difference_in_changes_between_members_as_percent_of_their_mean_size": 2.0}, "PBEsol against r²SCAN": {"on_each_member's_sign": {"agree": 2, "disagree": 0}, "on_each_pair's_order": {"agree": 1, "disagree": 0}, "mean_difference": 0.005, "mean_absolute_difference_as_percent_of_the_mean_size": 2.0, "mean_absolute_difference_in_changes_between_members_as_percent_of_their_mean_size": 2.0}}}]}